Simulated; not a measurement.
{"series": "Substitution in water of C=C(C)C(=O)OC[Si:1](C)(C)[O:2]C, with 3 further water molecules", "what_changes": "the etchant", "about": "These values are gathered from the members' own records, and the series may have further members that aren't given here. A pair of members is compared in the methods that have both. The methods disagree on it if two put it in opposite orders, each by more than any stated margin, and it's otherwise too close to tell if one is within that margin. Signs are counted likewise. A percentage is null where the mean size is within the margin. Agreement between methods doesn't show that they're right.", "quantities": [{"quantity": "the free-energy barrier at 25 °C, in kJ/mol, as the largest rise from the separate reactants, their complex or an intermediate", "methods_and_checks": ["Each cluster is a free molecule, whose name gives the bond that breaks after a dash, or as atoms 1 and 2 of its SMILES, and one step's rate isn't a film's etch rate. The functionals' values are def2-TZVPD single points by PySCF 2.15.1, in SMD water unless another continuum is named, on B3LYP-D4's structures, which a learned potential proposed, and with B3LYP-D4's vibrations. Any CCSD(T) is Psi4 1.11's DLPNO, with MP2's correction to the basis limit and ωB97M-V's solvation. The separate reactants are the cluster alone, and the etchant with its waters, each at 1 mol/L but for water, which is pure. Every method's barrier is along the path whose top is the lowest found by ωB97M-V, though it may start from a minimum beside that path, and every method's highest free energy is on that same path, which needn't be the lowest by the other methods. These calculations missed their check against measurements. ωB97M-V's barriers are 13 kJ/mol (17%) off on average for molecules in water, and order 49 of 53 clearly different pairs rightly, but its differences are about as far off as the measured ones are large. Against films' etch rates it's 27 kJ/mol (30%) off for Si, Ge and their compounds, and 44 (54%) too low for metals' oxides. It orders only 24 of 35 clear pairs of films rightly, and wrongly makes nitride faster than silica in dilute HF, and Ge slower than Si in H₂O₂.", "Water's own path also runs in such a bath, so a barrier above water's doesn't mean that this etchant slows the step."], "members": [{"member": "OH⁻", "note": "Associative.", "ωB97M-V": 51.5, "PBE0-D3(BJ)": 60.7, "r²SCAN-D4": 51.5, "LC-ωPBE-D3(BJ)": 61.3, "ωB97M-V in C-PCM": 54.5}, {"member": "H₃O⁺ (hydrolysis)", "note": "Associative.", "ωB97M-V": 55.6, "PBE0-D3(BJ)": 60.7, "r²SCAN-D4": 56.8, "LC-ωPBE-D3(BJ)": 60.6, "ωB97M-V in C-PCM": 63.6}], "agreement": {"margin": 4.0, "all methods": {"on_each_member's_sign": {"agree": 2, "disagree": 0}, "on_each_pair's_order": {"agree": 0, "disagree": 0, "too_close_to_tell": 1}}, "PBE0-D3(BJ) against ωB97M-V": {"on_each_member's_sign": {"agree": 2, "disagree": 0}, "on_each_pair's_order": {"agree": 0, "disagree": 0, "too_close_to_tell": 1}, "mean_difference": 7.15, "mean_absolute_difference_as_percent_of_the_mean_size": 13.4, "mean_absolute_difference_in_changes_between_members_as_percent_of_their_mean_size": 100.0}, "r²SCAN-D4 against ωB97M-V": {"on_each_member's_sign": {"agree": 2, "disagree": 0}, "on_each_pair's_order": {"agree": 1, "disagree": 0}, "mean_difference": 0.6, "mean_absolute_difference_as_percent_of_the_mean_size": 1.1, "mean_absolute_difference_in_changes_between_members_as_percent_of_their_mean_size": 29.3}, "LC-ωPBE-D3(BJ) against ωB97M-V": {"on_each_member's_sign": {"agree": 2, "disagree": 0}, "on_each_pair's_order": {"agree": 0, "disagree": 0, "too_close_to_tell": 1}, "mean_difference": 7.4, "mean_absolute_difference_as_percent_of_the_mean_size": 13.8, "mean_absolute_difference_in_changes_between_members_as_percent_of_their_mean_size": 117.1}, "ωB97M-V in C-PCM against ωB97M-V": {"on_each_member's_sign": {"agree": 2, "disagree": 0}, "on_each_pair's_order": {"agree": 1, "disagree": 0}, "mean_difference": 5.5, "mean_absolute_difference_as_percent_of_the_mean_size": 10.3, "mean_absolute_difference_in_changes_between_members_as_percent_of_their_mean_size": 122.0}}}, {"quantity": "the path's highest free energy above the separate reactants at 25 °C, in kJ/mol", "methods_and_checks": ["Each cluster is a free molecule, whose name gives the bond that breaks after a dash, or as atoms 1 and 2 of its SMILES, and one step's rate isn't a film's etch rate. The functionals' values are def2-TZVPD single points by PySCF 2.15.1, in SMD water unless another continuum is named, on B3LYP-D4's structures, which a learned potential proposed, and with B3LYP-D4's vibrations. Any CCSD(T) is Psi4 1.11's DLPNO, with MP2's correction to the basis limit and ωB97M-V's solvation. The separate reactants are the cluster alone, and the etchant with its waters, each at 1 mol/L but for water, which is pure. Every method's barrier is along the path whose top is the lowest found by ωB97M-V, though it may start from a minimum beside that path, and every method's highest free energy is on that same path, which needn't be the lowest by the other methods. These calculations missed their check against measurements. ωB97M-V's barriers are 13 kJ/mol (17%) off on average for molecules in water, and order 49 of 53 clearly different pairs rightly, but its differences are about as far off as the measured ones are large. Against films' etch rates it's 27 kJ/mol (30%) off for Si, Ge and their compounds, and 44 (54%) too low for metals' oxides. It orders only 24 of 35 clear pairs of films rightly, and wrongly makes nitride faster than silica in dilute HF, and Ge slower than Si in H₂O₂.", "Water's own path also runs in such a bath, so a barrier above water's doesn't mean that this etchant slows the step."], "members": [{"member": "OH⁻", "ωB97M-V": 51.5, "PBE0-D3(BJ)": 60.7, "r²SCAN-D4": 51.5, "LC-ωPBE-D3(BJ)": 61.3, "ωB97M-V in C-PCM": 54.5}, {"member": "H₃O⁺ (hydrolysis)", "ωB97M-V": 55.6, "PBE0-D3(BJ)": 60.7, "r²SCAN-D4": 56.8, "LC-ωPBE-D3(BJ)": 60.6, "ωB97M-V in C-PCM": 63.6}], "agreement": {"margin": 4.0, "all methods": {"on_each_member's_sign": {"agree": 2, "disagree": 0}, "on_each_pair's_order": {"agree": 0, "disagree": 0, "too_close_to_tell": 1}}, "PBE0-D3(BJ) against ωB97M-V": {"on_each_member's_sign": {"agree": 2, "disagree": 0}, "on_each_pair's_order": {"agree": 0, "disagree": 0, "too_close_to_tell": 1}, "mean_difference": 7.15, "mean_absolute_difference_as_percent_of_the_mean_size": 13.4, "mean_absolute_difference_in_changes_between_members_as_percent_of_their_mean_size": 100.0}, "r²SCAN-D4 against ωB97M-V": {"on_each_member's_sign": {"agree": 2, "disagree": 0}, "on_each_pair's_order": {"agree": 1, "disagree": 0}, "mean_difference": 0.6, "mean_absolute_difference_as_percent_of_the_mean_size": 1.1, "mean_absolute_difference_in_changes_between_members_as_percent_of_their_mean_size": 29.3}, "LC-ωPBE-D3(BJ) against ωB97M-V": {"on_each_member's_sign": {"agree": 2, "disagree": 0}, "on_each_pair's_order": {"agree": 0, "disagree": 0, "too_close_to_tell": 1}, "mean_difference": 7.4, "mean_absolute_difference_as_percent_of_the_mean_size": 13.8, "mean_absolute_difference_in_changes_between_members_as_percent_of_their_mean_size": 117.1}, "ωB97M-V in C-PCM against ωB97M-V": {"on_each_member's_sign": {"agree": 2, "disagree": 0}, "on_each_pair's_order": {"agree": 1, "disagree": 0}, "mean_difference": 5.5, "mean_absolute_difference_as_percent_of_the_mean_size": 10.3, "mean_absolute_difference_in_changes_between_members_as_percent_of_their_mean_size": 122.0}}}]}